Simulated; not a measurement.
{"film": "amorphous In–Ga oxide (In:Ga = 1:1)", "defect": "an oxygen vacancy", "series": "Oxygen vacancies in amorphous In–Ga oxide (In:Ga = 1:1), from site to site", "method": "Plane-wave PAW DFT in our DFT code, at the one k-point (¼, ¼, ¼) and at the film's own fixed lattice. r²SCAN found the structures, with the middle of a smooth cutoff at 330 eV in the searches and then at 540 eV. HSE06, DD-PBE0 and HISS are single points at those structures, at 510 eV. DD-PBE0 has 1/ε∞ = 0.275 of exact exchange, by the film's calculated ε∞, and HISS is a double range-separated hybrid. An even number of electrons was relaxed without spin, and then tested for a lower magnetic state in r²SCAN, but in the hybrids only at saddles with a narrow gap. \"HSE06, relaxed\" is no single point, but has each structure converged again in HSE06. At each charge DFT relaxed starting structures about the site, and for a full shell that stayed there a learned potential proposed more. The lowest form at the site was taken, which needn't be the lowest in the cell. Where hops were searched, it then settled, step by step, into any lower minimum that it reaches with its electrons kept, either over less than 0.2 eV or, if that minimum is no hop away, by a way no higher than its lowest hop. Values are for the settled form unless they say otherwise. A vacancy lies at that O site of the perfect film which is left over when all O are matched to those by the least movement, so it can move while trapped electrons stay on some of the same metals. An ionised one often settles at another site, and its main level then includes that move. Annealing, which wasn't done, would let an ionised one find lower sites and the glass close up further about it, and so raise its levels. A hop moves an O or H by over 1.5 Å to another site, or changes what an H is bonded to. It keeps any trapped electrons at every minimum and saddle on its way, and in r²SCAN has a barrier back of at least 0.15 eV. Its barrier is r²SCAN's highest saddle over the start, with no zero-point energy or correction for images. Where it has several, those within 0.1 eV of that one were tested too, and some lower ones, as where its prefactor is large. Its rate adds the waiting time over any of them that lengthens the wait by a quarter or more in some method. An untested one may still be the slowest. A rate is along that one way, and counts no time in any minimum but the start. A hop's end may fall further. A single hop may be undone, so these aren't the activation energies of diffusion. Climbing-image nudged elastic bands (NEBs) ran towards the likeliest neighbouring minima. A saddle was sought at each hump, and any that converged was relaxed down both sides, until saddles, or NEBs with no hump, joined the two ends, or a few rounds had run. The lowest hops found are given, with each sort of end in turn. Rates are from harmonic transition-state theory with quantum modes and no thermal expansion, times Skodje and Truhlar's tunnelling factor for a parabolic barrier. A prefactor is one saddle's rate divided by exp(−barrier/kT), so it includes the zero-point energy, which the barrier leaves out. Every method's rate has r²SCAN's prefactor, in which any other mode within 15 cm⁻¹ of zero counts as 15. The modes are the whole cell's, at the lower cutoff. Structures and charges are r²SCAN's. In, Ga and Zn count as bonded to O within 2.65, 2.35 and 2.5 Å, and to H within 2.45, 2.2 and 2.25. A bond to O is broken or made if it passes that by 0.15 Å on both sides. Coordinates are in Å from the O, the vacant site, the H or the middle of two H.", "film's_making": "The film is modelled by 8 cubic, periodic and stoichiometric cells of 180 atoms, with no surface and no hydrogen of their own. A learned potential cooled each from a melt, at 10 K/ps from 1,900 to 700 K, at no pressure. r²SCAN relaxed the cells to zero pressure, though a cube keeps a shear stress of about 1 GPa, and aged them: it put a vacancy (neutral, and +2) or a proton at each O, or a hydride beside each metal atom, relaxed, undid that and relaxed again, and kept any form that was over 0.04 eV lower with no O–O or metal–metal bond. A wider search can still find lower ones. A sputtered or ALD film isn't made so, and its structure may differ.", "known_errors": "At 34 sites r²SCAN's search was repeated with twice the effort and another seed. Of their 50 lowest barriers, 37 stayed within 0.05 eV. The rest moved by a median of 24%, and three several-fold, mostly as the defect began in another form. At the full cutoff and with opposite finite differences, 12 hops' r²SCAN prefactors moved by 0.08 of a decade (root mean square; 20%), but the harmonic approximation itself wasn't tested. Converged again in cells eight times as large, in r²SCAN at the lower cutoff, 61 barriers moved by 0.10 eV (root mean square; 12% of their mean), and most where the defect rearranges the film widely. Nine more had saddles whose filled level lay over r²SCAN's conduction edge or within 0.3 eV of it, and at least four of those ionised. Even with their electrons kept at the defect, the nine fell by 25% on average (17% in HSE06 at those structures), and two by over 75%. At the same structures, 31 r²SCAN barriers differed in VASP by 0.05 eV (root mean square; 6%). Against the RPA at the same structures, 36 barriers of defects with H were on average 12% lower in r²SCAN, and 7 to 8% in HSE06 and DD-PBE0, while HISS's scattered by 12%. For 24 of bare vacancies, the root mean square difference was 5% in HSE06 and DD-PBE0, 10% in r²SCAN and 14% in HISS. ", "lab_check": "We found no measured barrier or rate that is known to be this defect's, so these values are unchecked. Models of films' anneals and transistors' drift that were built on like calculations have missed their tests against measurements.", "cell": {"atoms": "In36 Ga36 O108", "side_Å": 13.2, "film's_density_g/cm³": 6.02}, "site": "cell 3, site 133 (In2Ga), an O that was chosen at random, apart from its cell's others", "charges": [{"charge": "+2", "start": {"vacant_O_site_in_the_perfect_film": {"its_metals_(and_how_many_O_each_has)": "Ga at 1.94 Å (5 O), In at 2.02 Å (6 O), In at 2.03 Å (6 O)", "Bader_charge_e": -1.28, "electron's_potential_energy_over_the_mean_at_O_eV": 0.56}}, "search": "11 relaxations at neighbouring places, 30 NEBs and 33 saddles", "hops": [{"hop": "the vacancy moves", "saddles_on_the_way": 2, "film's_change": {"furthest_move": "O by 2.00 Å", "move_over_0.5_Å": "5 O and 2 In", "bonds_broken": "6 In–O and 3 Ga–O", "bonds_made": "4 In–O and 3 Ga–O"}, "saddle": {"its_unstable_mode_moves_most": "O", "moving_O's_metals": "In at 2.06 Å (5 O), In at 2.11 Å (6 O), Ga at 2.33 Å (5 O)", "atoms_within_3.5_Å_of_the_moving_O_xyz": "O 0.00 0.00 0.00; In 0.63 1.88 0.54; In 0.33 -0.63 -1.98; Ga -2.26 -0.56 -0.20; Ga 2.26 -0.93 0.70; O -1.53 -1.58 -1.56; O -2.12 -0.63 1.63; O 2.17 -1.37 -1.01; O 2.58 1.38 -0.32; O -2.84 1.10 -1.06; In -0.65 -1.92 2.58; O -0.39 2.37 2.25; O 2.07 1.38 2.30; O 1.75 -2.43 1.79"}, "end": {"metals_about_the_emptied_site": "In3Ga"}, "end_over_the_start_eV": {"r²SCAN": -0.02, "HSE06": -0.2, "DD-PBE0": -0.23, "HISS": -0.4, "HSE06, relaxed": -0.19}, "barrier_eV": {"r²SCAN": 0.71, "HSE06": 0.73, "DD-PBE0": 0.75, "HISS": 0.84, "HSE06, relaxed": 0.73}, "barrier's_range_across_methods": {"eV": 0.13, "percent_of_their_mean": 17}, "notes": ["It has no rates, as the start or the saddle has another imaginary mode, or the saddle none."]}, {"hop": "the vacancy moves", "saddles_on_the_way": 3, "film's_change": {"furthest_move": "O by 3.12 Å", "move_over_0.5_Å": "6 O, 1 Ga and 4 In", "bonds_broken": "6 In–O and 2 Ga–O", "bonds_made": "6 In–O and 5 Ga–O"}, "saddle": {"its_unstable_mode_moves_most": "O", "moving_O's_metals": "In at 1.95 Å (5 O), In at 1.96 Å (5 O)", "atoms_within_3.5_Å_of_the_moving_O_xyz": "O 0.00 0.00 0.00; In -0.08 0.47 1.90; In -0.19 -1.77 -0.84; O -0.46 2.41 0.73; O 1.20 -0.48 -2.39; O 1.45 -2.64 0.31; Ga 0.77 2.91 -0.55; O 0.23 -1.61 2.76; O -1.91 -0.63 -2.53; O -0.30 2.49 -2.05; Ga 2.59 0.60 -1.94; In -0.37 0.75 -3.29; O -2.11 -2.67 -0.33", "imaginary_wavenumber_cm⁻¹": 64}, "end": {"metals_about_the_emptied_site": "In2Ga"}, "end_over_the_start_eV": {"r²SCAN": 0.14, "HSE06": 0.09, "DD-PBE0": 0.08, "HISS": 0.09, "HSE06, relaxed": 0.1}, "barrier_eV": {"r²SCAN": 0.83, "HSE06": 0.73, "DD-PBE0": 0.72, "HISS": 0.69}, "barrier's_range_across_methods": {"eV": 0.15, "percent_of_their_mean": 20}, "zero-point_change_eV": 0.01, "rates": {"100 °C": {"prefactor_THz": 12.0, "log10_of_the_rate_per_second": {"r²SCAN": 1.8, "HSE06": 3.2, "DD-PBE0": 3.4, "HISS": 3.8}, "range_in_decades": 2.0}, "250 °C": {"prefactor_THz": 15.0, "log10_of_the_rate_per_second": {"r²SCAN": 5.1, "HSE06": 6.2, "DD-PBE0": 6.3, "HISS": 6.6}, "range_in_decades": 1.4}, "400 °C": {"prefactor_THz": 17.0, "log10_of_the_rate_per_second": {"r²SCAN": 7.0, "HSE06": 7.8, "DD-PBE0": 7.8, "HISS": 8.1}, "range_in_decades": 1.1}}, "notes": ["At the saddle, relaxing in HSE06 led to another structure, with a move of 0.6 Å, so that has no value."]}, {"hop": "the vacancy moves", "saddles_on_the_way": 3, "film's_change": {"furthest_move": "O by 2.46 Å", "move_over_0.5_Å": "10 O, 5 In and 2 Ga", "bonds_broken": "9 In–O and 1 Ga–O", "bonds_made": "8 In–O and 3 Ga–O"}, "saddle": {"its_unstable_mode_moves_most": "O", "moving_O's_metals": "Ga at 1.77 Å (4 O), In at 2.09 Å (6 O)", "atoms_within_3.5_Å_of_the_moving_O_xyz": "O 0.00 0.00 0.00; Ga -1.27 -0.42 -1.17; In 1.58 1.34 0.22; O -0.36 -1.53 -2.32; O 2.36 -0.69 1.45; O -1.92 1.20 -1.92; In 1.64 -0.79 -2.38; O 0.90 2.19 1.96; O 2.74 0.83 -1.40; O -2.86 -1.35 -0.95; In -2.94 0.06 1.89; In 1.14 -2.38 2.30", "imaginary_wavenumber_cm⁻¹": 101}, "end": {"metals_about_the_emptied_site": "In2Ga"}, "end_over_the_start_eV": {"r²SCAN": 0.05, "HSE06": -0.12, "DD-PBE0": -0.17, "HISS": -0.38, "HSE06, relaxed": -0.12}, "barrier_eV": {"r²SCAN": 0.87, "HSE06": 0.8, "DD-PBE0": 0.78, "HISS": 0.71, "HSE06, relaxed": 0.81}, "barrier's_range_across_methods": {"eV": 0.16, "percent_of_their_mean": 20}, "zero-point_change_eV": 0.05, "rates": {"100 °C": {"prefactor_THz": 0.65, "log10_of_the_rate_per_second": {"r²SCAN": 0.1, "HSE06": 1.0, "DD-PBE0": 1.2, "HISS": 2.2, "HSE06, relaxed": 0.9}, "range_in_decades": 2.1}, "250 °C": {"prefactor_THz": 0.88, "log10_of_the_rate_per_second": {"r²SCAN": 3.6, "HSE06": 4.2, "DD-PBE0": 4.4, "HISS": 5.1, "HSE06, relaxed": 4.2}, "range_in_decades": 1.5}, "400 °C": {"prefactor_THz": 1.0, "log10_of_the_rate_per_second": {"r²SCAN": 5.5, "HSE06": 6.0, "DD-PBE0": 6.1, "HISS": 6.7, "HSE06, relaxed": 6.0}, "range_in_decades": 1.2}}}]}, {"charge": "0", "start": {"vacant_O_site_in_the_perfect_film": {"its_metals_(and_how_many_O_each_has)": "Ga at 1.94 Å (5 O), In at 2.02 Å (6 O), In at 2.03 Å (6 O)", "Bader_charge_e": -1.28, "electron's_potential_energy_over_the_mean_at_O_eV": 0.56}, "trapped_electrons": {"of_the_highest_filled_level": "In with 4 O has 20% (and gains 0.55 e), In with 4 O has 20% (and gains 0.55 e)", "closest_of_those_metals": "In–In at 2.87 Å, against 3.50 in the perfect film"}}, "search": "12 relaxations at neighbouring places, 17 NEBs and 19 saddles", "ionising": "It can give electrons to the conduction band. In r²SCAN the lowest such way found has its top 1.33 eV over the start. That is only an upper bound, and has no rate, since the band lies well over its true edge at this k-point. That way is lower than any hop that was found at this charge, so in r²SCAN it would probably ionise first.", "hops": [{"hop": "the vacancy moves", "saddles_on_the_way": 1, "film's_change": {"furthest_move": "O by 2.70 Å", "move_over_0.5_Å": "1 O and 1 In", "bonds_broken": "1 In–O and 1 Ga–O", "bonds_made": "2 In–O and 1 Ga–O"}, "saddle": {"its_unstable_mode_moves_most": "O", "moving_O's_metals": "In at 2.07 Å (5 O), In at 2.11 Å (5 O), Ga at 2.33 Å (4 O)", "atoms_within_3.5_Å_of_the_moving_O_xyz": "O 0.00 0.00 0.00; In 0.54 1.95 0.43; In 0.24 -0.54 -2.03; Ga 1.92 -1.11 0.72; O 2.03 -1.34 -1.07; Ga -2.61 -0.42 -0.46; O -2.41 -0.43 1.36; O -1.72 -1.41 -1.73; In -0.81 -1.65 2.25; O 2.42 1.72 -0.54; O -0.56 2.39 2.13", "imaginary_wavenumber_cm⁻¹": 232}, "end": {"trapped_electrons": {"of_the_highest_filled_level": "Ga with 3 O has 25% (and gains 0.76 e), In with 4 O has 14% (and gains 0.39 e)", "closest_of_those_metals": "Ga–In at 2.79 Å, against 3.37 in the perfect film"}, "metals_about_the_emptied_site": "In3Ga"}, "end_over_the_start_eV": {"r²SCAN": 0.48, "HSE06": 0.48, "DD-PBE0": 0.47, "HISS": 0.45, "HSE06, relaxed": 0.48}, "barrier_eV": {"r²SCAN": 1.6, "HSE06": 1.88, "DD-PBE0": 2.03, "HISS": 2.44, "HSE06, relaxed": 1.84}, "barrier's_range_across_methods": {"eV": 0.85, "percent_of_their_mean": 43}, "zero-point_change_eV": -0.09, "rates": {"100 °C": {"prefactor_THz": 2100.0, "log10_of_the_rate_per_second": {"DD-PBE0": -12.1}}, "250 °C": {"prefactor_THz": 1500.0, "log10_of_the_rate_per_second": {"DD-PBE0": -4.4}}, "400 °C": {"prefactor_THz": 1300.0, "log10_of_the_rate_per_second": {"DD-PBE0": -0.1}}}, "notes": ["At the saddle, in r²SCAN, HSE06, HISS and relaxed HSE06, the highest filled level lies over the conduction edge or within 0.3 eV of it, so in a larger cell the band may take its electrons.", "Its prefactor is unusually large, as the modes are much softer at the saddle. The harmonic rate may be too high."]}]}], "note_on_the_runs": "A run of rough relaxations has up to four, with the time of all and the steps of the longest.", "run_times": ["rough r²SCAN relaxations of a search, in our DFT code, 6 runs (179 atoms): 270 to 510 s each on 8 vCPUs (AMD EPYC).", "rough r²SCAN bands, with their saddles and descents, in our DFT code, 47 runs (179 atoms): 178 to 1,789 s each on 8 vCPUs (AMD EPYC, Intel Xeon).", "r²SCAN saddle search and single point, in our DFT code, 5 runs (179 atoms): 378 to 468 s each on 8 vCPUs (AMD EPYC).", "single points in HSE06, DD-PBE0, HISS, with the search for lower states, in our DFT code, 7 runs (179 atoms): 39 to 113 s each on one H200.", "HSE06 saddle search and single point, in our DFT code, 4 runs (179 atoms): 39 to 65 s each on one H200.", "r²SCAN relaxation and single point, in our DFT code, 4 runs (179 atoms): 257 to 357 s each on 8 vCPUs (AMD EPYC).", "HSE06 relaxation and single point, in our DFT code, 4 runs (179 atoms): 21 to 24 s each on one H200.", "the whole cell's rough r²SCAN force constants, by finite differences, in our DFT code, 6 runs (179 atoms): 190 to 249 s each on one H200.", "single points in HSE06, DD-PBE0, HISS, with the search for lower states, in our DFT code (179 atoms): 38 s on one H100."]}